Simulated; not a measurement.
{"material": "P-3m1 GeSb₄Te₇(0001) on I4/mmm Ba₄As₂O(001)", "family": "junctions of semiconductors and insulators", "design": {"substrate": "Ba4As2O", "film": "GeSb4Te7", "fit": 1}, "method": "Our DFT code. r²SCAN+rVV10 with PAW at 480 eV and a dipole correction, on two stoichiometric slabs that meet at one interface, in vacuum. A metal's slab is about 12 Å thick, and another's about 18 to 22 Å, or less in the densest crystals. The learned potential PET-MAD, with D3, thins the strained film, relaxes each slab's far face, and searches the placings of a few stored endings. It moves a magnetic metal, and some other magnets, only as a whole, and those thin as a usual metal does. For up to three pairs of endings, DFT then relaxes up to 6 Å on each side of the interface, with the rest of the film rigid, and the same atoms of each slab alone. The values are those of the pair with the highest work of separation less the cost of its two cuts, which is the potential's less what the bare slabs gain in DFT. Band edges are the unstrained bulk crystals' in HSE06, plus spin–orbit shifts from r²SCAN in VASP where an element is as heavy as Cu (in a magnet, only with Se, Br, Te or I). They are lined up by the atoms' potentials in each slab's middle, and followed to the interface along any field there. Where a metal's carriers enter r²SCAN's own bands, they are read just behind the relaxed atoms. The crystals were relaxed once beforehand in VASP's r²SCAN+rVV10, and PET-MAD ranked their faces.", "check_against_measurements": {"summary": "The valence offsets were compared with published measurements on 103 pairs, whatever face was measured, and the conduction offsets on 40, many of them derived from measured gaps. They were 0.91 and 0.93 eV off (root mean square). Half of the valence offsets were within 0.38 eV, but 19 missed by over 1 eV, and the worst by 3.9 eV. Sorted afterwards, those with a face that is said to be made neutral by a partly filled plane, or with a warning of a field, did no better than predicting no change, and those with a gap of over 6 eV were about 1.2 eV off. The work and the dipole are unchecked. About a fifth of the library was added after this comparison: most of its magnets, ordered alloys and semimetals, every crystal of over 24 atoms, and those with Pr, Nd or a noble gas.", "properties": {"valence offset": {"bar": "missed, with a mean error in a change of 0.92 eV, against a bar of 0.35 and 1.76 for predicting no change", "least_change_taken_as_resolved": "0.95 eV"}, "conduction offset": {"bar": "missed, with a mean error in a change of 0.70 eV, against a bar of 0.35 and 1.42 for predicting no change", "least_change_taken_as_resolved": "0.95 eV"}}}, "known_limit": "Our DFT code often warns that a k-mesh, which is shifted off Γ, lacks the crystal's symmetry. For 107 bulk crystals with that warning, the HSE06 gaps were within 0.1 eV of VASP's. Its effect on the slabs is untested.", "no_result": "The band edges of bulk GeSb₄Te₇ couldn't be calculated, so no DFT was run on the interface. The electrons did not reach self-consistency.", "run_times": ["structure search with the learned potential PET-MAD and D3 (123 atoms): 145 s on 16 vCPUs (AMD EPYC).", "r²SCAN+rVV10 potentials and edges of a bulk crystal in our DFT code, 2 runs (7 to 12 atoms): 6 to 17 s each on 16 vCPUs (AMD EPYC).", "HSE06 band edges of a bulk crystal in our DFT code, 2 runs (7 to 12 atoms): 10 to 36 s each on 16 vCPUs (AMD EPYC)."]}